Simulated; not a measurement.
{"material": "F-43m BP(110) on P2₁3 ZrOS(110)", "family": "junctions of semiconductors and insulators", "design": {"substrate": "ZrOS", "film": "BP", "fit": 1}, "method": "One abrupt interface between two stoichiometric slabs in vacuum, at 0 K, with the film strained to the substrate. Indices are on the axes of each space group's standard setting. Each crystal was relaxed beforehand in r²SCAN+rVV10 in VASP. The learned potential PET-MAD ranked its faces and endings, and with D3 chose the arrangement, and but for magnetic metals and some other magnets set the film's thinning and inner displacements and each slab's far face, which DFT holds as they are. r²SCAN+rVV10 in our DFT code (PAW, 480 eV, dipole correction) relaxed up to 6 Å on each side of the interface, and the same atoms of each slab alone, for up to three pairs of endings. The values are those of the pair with the highest work of separation less the cost of its two cuts, which is the potential's less what the bare slabs gain in DFT. Band edges are those of the unstrained bulk crystals in HSE06, plus any spin–orbit shift from r²SCAN in VASP, lined up by the atoms' potentials in each slab's middle, and followed to the interface along any field there.", "check_against_measurements": {"summary": "The valence offsets were compared with published measurements on 103 pairs, whatever face was measured, and the conduction offsets on 40, many of them derived from measured gaps. They were 0.91 and 0.93 eV off (root mean square). Half of the valence offsets were within 0.38 eV, but 19 missed by over 1 eV, and the worst by 3.9 eV. Sorted afterwards, those with a face that is said to be made neutral by a partly filled plane, or with a warning of a field, did no better than predicting no change, and those with a gap of over 6 eV were about 1.2 eV off. The work and the dipole are unchecked. About a fifth of the library was added after this comparison: most of its magnets, ordered alloys and semimetals, every crystal of over 24 atoms, and those with Pr, Nd or a noble gas.", "properties": {"valence offset": {"bar": "missed, with a mean error in a change of 0.92 eV, against a bar of 0.35 and 1.76 for predicting no change", "least_change_taken_as_resolved": "0.95 eV"}, "conduction offset": {"bar": "missed, with a mean error in a change of 0.70 eV, against a bar of 0.35 and 1.42 for predicting no change", "least_change_taken_as_resolved": "0.95 eV"}}}, "known_limit": "Our DFT code often warns that a k-mesh, which is shifted off Γ, lacks the crystal's symmetry. For 107 bulk crystals with that warning, the HSE06 gaps were within 0.1 eV of VASP's. Its effect on the slabs is untested.", "warnings": ["Nothing tests how far the two crystals would react in time, or whether this interface could be grown. Other faces, endings or oxygen contents can give very different values."], "substrate": {"formula": "ZrOS", "space_group": "P2_13", "lattice_lengths_A": [5.708, 5.708, 5.708], "face": "(110)", "cells_in_the_ending": 1, "outer_planes_before_relaxing": "S, ZrOS at 0.7 Å, ZrO at 1.3 Å, ZrO at 2.0 Å", "on_the_relaxed_bare_face": "each element's outermost atom lies at a depth of 0.0 Å for S, 0.8 Å for O and 1.0 Å for Zr", "hse06_gap_eV": 3.48, "r2scan_rvv10_gap_without_spin_orbit_coupling_eV": 2.82, "spin_orbit_coupling_included": true, "bare_ionisation_energy_eV": 7.02, "bare_electron_affinity_eV": 3.54}, "film": {"formula": "BP", "space_group": "F-43m", "lattice_lengths_A": [4.527, 4.527, 4.527], "face": "(110)", "cells_in_the_ending": 1, "outer_planes_before_relaxing": "BP, BP at 1.6 Å", "on_the_relaxed_bare_face": "each element's outermost atom lies at a depth of 0.0 Å for P and 0.4 Å for B", "note": "The lattice lengths are the unstrained crystal's, and the bare levels the strained film's.", "hse06_gap_eV": 1.95, "r2scan_rvv10_gap_without_spin_orbit_coupling_eV": 1.38, "spin_orbit_coupling_included": false, "bare_ionisation_energy_eV": 6.34, "bare_electron_affinity_eV": 4.39}, "fit": "3 cells of BP(110) on 1 of ZrOS(110), with [1-1-2] along [001], in 46.1 Å² and 144 atoms; the film is strained by +2.9% and +2.9% in the plane and −0.8% along its normal", "values": {"valence_offset_eV": 1.85, "conduction_offset_eV": 0.31, "work_of_separation_J_per_m2": 1.22, "shortest_distance_across_A": 1.54, "interface_dipole_eV": 1.17, "alignment": "staggered (type II), with the lower conduction edge in ZrOS and the higher valence edge in BP"}, "standard_errors": {}, "definitions": {"valence_offset_eV": "The film's valence edge less the substrate's.", "conduction_offset_eV": "The film's conduction edge less the substrate's.", "work_of_separation_J_per_m2": "The energy to part the interface into two relaxed slabs, with the film still strained.", "shortest_distance_across_A": "The shortest distance between an atom of the substrate and one of the film.", "interface_dipole_eV": "How far joining raises the film's levels against the substrate's, from where a common vacuum level puts them."}, "search": ["the learned potential PET-MAD, with D3's dispersion, relaxed 32 placings, and has a work of separation of 1.39 J/m² for this one", "ZrOS ends, before relaxing and in one cell of its face, in S, ZrOS at 0.7 Å, ZrO at 1.3 Å, ZrO at 2.0 Å", "BP ends, before relaxing and in one cell of its face, in BP, BP at 1.6 Å"], "other_endings": [], "bonding": "shortest distance across 1.54 Å (B–O, the film's atom first); contacts within 1.17 times their covalent radii and 0.7 Å of both atoms' shortest: B–O 2.2 per nm² at 1.54 Å, B–S 2.2 per nm² at 1.99 Å, P–S 2.2 per nm² at 2.09 Å, B–Zr 2.2 per nm² at 2.26 Å, P–Zr 2.2 per nm² at 2.86 Å", "structure": {"cell_A": [[5.708, 0.0, 0.0], [0.0, 8.072, 0.0], [0.0, 0.0, 56.0]], "symbols": "S Zr O S Zr O O Zr Zr O S S S Zr O S Zr O O Zr Zr O S S S Zr O S Zr O O Zr Zr O S S S Zr O S Zr O O Zr Zr O S S S Zr O S Zr O O Zr Zr O S S B P B P B P B P B P B P B P B P B P B P B P B P B P B P B P B P B P B P B P B P B P B P B P B P B P B P B P B P B P B P B P B P B P B P B P B P B P B P B P B P B P B P", "substrate_atoms": 60, "positions_from_the_learned_potential_A": [[5.12, 6.31, 7.26], [4.73, 0.52, 8.28], [2.35, 5.16, 8.03], [0.27, 2.59, 7.75], [3.85, 4.04, 8.59], [3.21, 1.99, 8.57], [0.64, 8.05, 9.3], [1.07, 5.97, 9.3], [1.82, 1.51, 10.01], [5.17, 4.8, 9.97], [3.31, 7.42, 10.06], [2.39, 4.02, 10.7], [5.21, 2.03, 11.31], [4.7, 4.63, 12.02], [2.31, 1.27, 12.02], [0.48, 6.72, 12.02], [3.88, 0.0, 12.59], [3.39, 6.05, 12.78], [0.54, 4.04, 13.27], [1.02, 2.02, 13.46], [1.83, 5.48, 14.04], [5.17, 0.76, 14.04], [3.33, 3.37, 14.04], [2.38, 0.0, 14.71], [5.24, 6.05, 15.39], [4.69, 0.57, 16.05], [2.31, 5.29, 16.05], [0.47, 2.69, 16.05], [3.88, 4.04, 16.63], [3.39, 2.02, 16.82], [0.54, 0.0, 17.31], [1.02, 6.05, 17.5], [1.83, 1.45, 18.07], [5.17, 4.8, 18.07], [3.33, 7.4, 18.07], [2.38, 4.04, 18.74], [5.24, 2.02, 19.42], [4.69, 4.61, 20.09], [2.31, 1.25, 20.09], [0.47, 6.72, 20.09], [3.88, 0.0, 20.66], [3.39, 6.05, 20.85], [0.54, 4.04, 21.35], [1.04, 2.03, 21.5], [1.82, 5.49, 22.09], [5.19, 0.76, 22.1], [3.33, 3.37, 22.14], [2.37, 0.0, 22.8], [5.15, 6.01, 23.48], [4.63, 0.61, 24.04], [2.24, 5.29, 24.13], [0.45, 2.73, 24.12], [3.86, 4.08, 24.69], [3.44, 2.05, 24.91], [0.45, 8.06, 25.24], [0.87, 6.04, 25.58], [1.77, 1.37, 25.92], [5.12, 4.68, 26.44], [3.27, 7.28, 26.22], [2.13, 4.0, 26.62], [0.0, 6.64, 48.3], [4.0, 7.45, 48.74], [3.04, 6.78, 47.08], [1.18, 7.48, 47.08], [0.17, 6.77, 45.48], [3.99, 7.45, 45.48], [3.03, 6.77, 43.9], [1.14, 7.45, 43.9], [0.18, 6.77, 42.31], [3.99, 7.45, 42.31], [3.03, 6.77, 40.72], [1.14, 7.45, 40.72], [0.18, 6.77, 39.13], [3.99, 7.45, 39.13], [3.03, 6.77, 37.54], [1.14, 7.45, 37.54], [0.18, 6.77, 35.95], [3.99, 7.45, 35.95], [3.03, 6.77, 34.37], [1.14, 7.45, 34.37], [0.17, 6.77, 32.79], [3.99, 7.46, 32.78], [3.02, 6.78, 31.19], [1.13, 7.45, 31.21], [0.14, 6.75, 29.66], [4.01, 7.48, 29.59], [2.96, 6.77, 28.09], [1.09, 7.4, 28.1], [1.91, 3.95, 48.3], [0.19, 4.76, 48.74], [4.94, 4.09, 47.08], [3.09, 4.79, 47.08], [2.08, 4.08, 45.48], [0.19, 4.76, 45.48], [4.93, 4.08, 43.9], [3.04, 4.76, 43.9], [2.08, 4.08, 42.31], [0.19, 4.76, 42.31], [4.93, 4.08, 40.72], [3.04, 4.76, 40.72], [2.08, 4.08, 39.13], [0.19, 4.76, 39.13], [4.93, 4.08, 37.54], [3.04, 4.76, 37.54], [2.08, 4.08, 35.95], [0.19, 4.76, 35.95], [4.93, 4.08, 34.37], [3.04, 4.76, 34.37], [2.08, 4.08, 32.8], [0.19, 4.76, 32.76], [4.94, 4.07, 31.15], [3.05, 4.76, 31.23], [2.07, 4.06, 29.68], [0.2, 4.77, 29.54], [4.94, 4.12, 27.85], [3.12, 4.79, 28.26], [3.81, 1.26, 48.3], [2.09, 2.07, 48.74], [1.14, 1.4, 47.08], [4.99, 2.1, 47.08], [3.98, 1.39, 45.48], [2.09, 2.07, 45.48], [1.13, 1.39, 43.9], [4.94, 2.07, 43.9], [3.98, 1.39, 42.31], [2.09, 2.07, 42.31], [1.13, 1.39, 40.72], [4.94, 2.07, 40.72], [3.98, 1.39, 39.13], [2.09, 2.07, 39.13], [1.13, 1.39, 37.54], [4.94, 2.07, 37.54], [3.98, 1.39, 35.95], [2.09, 2.07, 35.95], [1.13, 1.39, 34.37], [4.94, 2.07, 34.37], [3.99, 1.39, 32.77], [2.1, 2.07, 32.78], [1.14, 1.39, 31.2], [4.95, 2.07, 31.17], [4.0, 1.41, 29.56], [2.1, 2.05, 29.6], [1.06, 1.32, 28.16], [4.97, 2.07, 27.92]], "relaxed_positions_A": [[5.12, 6.31, 7.26], [4.73, 0.52, 8.28], [2.35, 5.16, 8.03], [0.27, 2.59, 7.75], [3.85, 4.04, 8.59], [3.21, 1.99, 8.57], [0.64, 8.05, 9.3], [1.07, 5.97, 9.3], [1.82, 1.51, 10.01], [5.17, 4.8, 9.97], [3.31, 7.42, 10.06], [2.39, 4.02, 10.7], [5.21, 2.03, 11.31], [4.7, 4.63, 12.02], [2.31, 1.27, 12.02], [0.48, 6.72, 12.02], [3.88, 0.0, 12.59], [3.39, 6.05, 12.78], [0.54, 4.04, 13.27], [1.02, 2.02, 13.46], [1.83, 5.48, 14.04], [5.17, 0.76, 14.04], [3.33, 3.37, 14.04], [2.38, 0.0, 14.71], [5.24, 6.05, 15.39], [4.69, 0.57, 16.05], [2.31, 5.29, 16.05], [0.47, 2.69, 16.05], [3.88, 4.04, 16.63], [3.39, 2.02, 16.82], [0.54, 0.0, 17.31], [1.02, 6.05, 17.5], [1.83, 1.45, 18.07], [5.17, 4.8, 18.07], [3.33, 7.4, 18.07], [2.38, 4.04, 18.74], [5.24, 2.02, 19.42], [4.69, 4.61, 20.09], [2.31, 1.25, 20.09], [0.47, 6.72, 20.09], [3.88, 0.0, 20.66], [3.39, 6.05, 20.85], [0.54, 4.04, 21.35], [1.03, 2.03, 21.53], [1.84, 5.47, 22.14], [5.18, 0.76, 22.1], [3.33, 3.37, 22.11], [2.38, -0.0, 22.79], [5.19, 6.01, 23.49], [4.65, 0.61, 24.08], [2.28, 5.28, 24.14], [0.46, 2.74, 24.1], [3.92, 4.07, 24.73], [3.43, 2.06, 24.87], [0.49, 8.07, 25.22], [0.95, 6.1, 25.62], [1.75, 1.44, 25.99], [5.21, 4.75, 26.46], [3.33, 7.32, 26.2], [2.22, 4.02, 26.66], [0.16, 6.68, 48.35], [4.16, 7.48, 48.79], [3.2, 6.81, 47.13], [1.34, 7.52, 47.13], [0.33, 6.8, 45.53], [4.15, 7.48, 45.53], [3.19, 6.81, 43.95], [1.3, 7.49, 43.95], [0.34, 6.81, 42.36], [4.15, 7.49, 42.36], [3.19, 6.81, 40.77], [1.3, 7.49, 40.77], [0.34, 6.81, 39.18], [4.15, 7.49, 39.18], [3.19, 6.81, 37.59], [1.3, 7.49, 37.59], [0.34, 6.81, 36.0], [4.15, 7.49, 36.0], [3.19, 6.81, 34.42], [1.3, 7.49, 34.41], [0.34, 6.81, 32.83], [4.15, 7.49, 32.82], [3.18, 6.82, 31.22], [1.29, 7.5, 31.25], [0.3, 6.8, 29.69], [4.16, 7.51, 29.62], [3.1, 6.8, 28.11], [1.24, 7.44, 28.13], [2.07, 3.99, 48.35], [0.35, 4.79, 48.79], [5.1, 4.12, 47.13], [3.25, 4.82, 47.13], [2.24, 4.11, 45.53], [0.35, 4.79, 45.53], [5.09, 4.12, 43.95], [3.2, 4.8, 43.95], [2.24, 4.12, 42.36], [0.35, 4.8, 42.36], [5.09, 4.12, 40.77], [3.2, 4.8, 40.77], [2.24, 4.12, 39.18], [0.35, 4.8, 39.18], [5.09, 4.12, 37.59], [3.2, 4.8, 37.59], [2.24, 4.12, 36.0], [0.35, 4.8, 36.0], [5.09, 4.12, 34.42], [3.2, 4.8, 34.41], [2.24, 4.12, 32.84], [0.35, 4.8, 32.8], [5.09, 4.11, 31.19], [3.2, 4.81, 31.27], [2.23, 4.09, 29.72], [0.35, 4.81, 29.57], [5.08, 4.15, 27.87], [3.27, 4.81, 28.28], [3.97, 1.3, 48.35], [2.25, 2.1, 48.79], [1.3, 1.43, 47.13], [5.15, 2.13, 47.13], [4.14, 1.42, 45.53], [2.25, 2.1, 45.53], [1.29, 1.43, 43.95], [5.1, 2.11, 43.95], [4.14, 1.43, 42.36], [2.25, 2.11, 42.36], [1.29, 1.43, 40.77], [5.1, 2.11, 40.77], [4.14, 1.43, 39.18], [2.25, 2.11, 39.18], [1.29, 1.43, 37.59], [5.1, 2.11, 37.59], [4.14, 1.43, 36.0], [2.25, 2.11, 36.0], [1.29, 1.43, 34.42], [5.1, 2.11, 34.41], [4.16, 1.43, 32.81], [2.26, 2.1, 32.84], [1.31, 1.44, 31.26], [5.12, 2.11, 31.2], [4.19, 1.45, 29.58], [2.29, 2.09, 29.67], [1.3, 1.39, 28.21], [5.17, 2.11, 27.91]], "largest_force_eV_per_A": 0.146}, "run_times": ["structure search with the learned potential PET-MAD and D3 (144 atoms): 347 s on 16 vCPUs (Intel Xeon).", "r²SCAN+rVV10 potentials and edges of a bulk crystal in our DFT code, 2 runs (2 to 12 atoms): 5 to 6 s each on 16 vCPUs (AMD EPYC, Intel Xeon).", "HSE06 band edges of a bulk crystal in our DFT code, 2 runs (2 to 12 atoms): 7 to 12 s each on 16 vCPUs (AMD EPYC, Intel Xeon).", "r²SCAN+rVV10 relaxation of a slab in our DFT code, 3 runs (60 to 144 atoms): 55 to 1,038 s each on 16 vCPUs (Intel Xeon).", "r²SCAN+rVV10 single point of a slab in our DFT code, 3 runs (60 to 144 atoms): 31 to 129 s each on 16 vCPUs (AMD EPYC, Intel Xeon)."]}